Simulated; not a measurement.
{"formula": "FrAuBr4", "space_group": "P2_1/c", "property": "orbital make-up of the electronic states", "method": {"name": "r²SCAN+rVV10, with Löwdin's projections of the states", "program": "our DFT code", "known_error": "In our tests on 61 crystals, our DFT code and VASP agreed within 0.05 eV on a centre and 1 point on a share nine times in ten, but another choice of orbitals often changes a share by 10 to 60% of itself, and typically moves a centre by 0.1 eV, or by 0.3 for an early metal's d and 0.7 for a metal's p."}, "notes": ["Our DFT code projects the states on free atoms' orbitals, made orthogonal by Löwdin's method, and our own script averages over energy, so counts and shares are approximate.", "A shell's centre is the mean energy of the middle 80% of its filled states, over all its element's atoms, and its marks are the means around their 10% and 90% points. Its count includes its share of the bonds, so a formally empty shell has one too.", "Energies are from the valence-band top, and states are counted down to −12 eV, or −17 for Br 4p. A shell may have gaps between its marks, so its centre is a mean and needn't be a level. Weight in a distant band can pull a mark far out, and the centre too.", "The shares of the highest filled and the lowest empty state are means over any states that are degenerate with them. Those within 0.3 eV can differ, since a flatter band nearby can outweigh that state.", "The rest of the states lies in shells that aren't named, such as most elements' outer s, or in no orbital, as between the atoms. Most metals' empty p shells aren't projected on, so their neighbours' counts and shares take in part of that weight.", "These states are calculated without spin–orbit coupling, which would split Au 5d and Br 4p.", "The remaining notes are on the crystal's structure and ground state.", "Nearly all the compounds of Fr from which the hull is built are copies of like elements' compounds, so a missing competing phase is likelier than usual.", "In our tests on compounds of Rh, Ir, Pd, Pt or Au with oxygen or a halogen, the gap in r²SCAN+rVV10 was typically 30 to 50% narrower than HSE06's, which may itself be too wide.", "With spin–orbit coupling a gap in r²SCAN+rVV10 is usually too narrow, so it needn't be nearer the real one than the gap without."], "values": {"filled_shells": {"Au 5d": {"electrons_per_atom": 9.2, "centre_eV": -3.7, "lower_mark_eV": -5.1, "upper_mark_eV": -1.4}, "Br 4p": {"electrons_per_atom": 5.4, "centre_eV": -1.33, "lower_mark_eV": -4.1, "upper_mark_eV": -0.2}}, "shares_within_0.3_eV_of_the_valence_band_top_percent": {"Br 4p": 93, "Au 5d": 5, "the rest": 1}, "shares_within_0.3_eV_of_the_conduction_band_bottom_percent": {"Br 4p": 70, "Au 5d": 27, "the rest": 3}, "shares_of_the_highest_filled_state_percent": {"Br 4p": 97, "Au 5d": 1, "the rest": 1}, "shares_of_the_lowest_empty_state_percent": {"Br 4p": 69, "Au 5d": 28, "the rest": 3}}, "structure": {"cell": {"a": 7.625, "b": 6.472, "c": 10.464, "beta": 122.08}, "sites": [["Fr", "2a", 0, 0, 0], ["Au", "2d", 0.5, 0, 0.5], ["Br", "4e", 0.1271, 0.0081, 0.3933], ["Br", "4e", 0.4516, 0.7117, 0.3311]], "relaxed_in": "r²SCAN+rVV10", "starting_structure": "a guess, made by putting other elements into another crystal's structure, with its cell estimated from like compounds, by learned potentials and a fit to DFT's volumes"}, "ground_state": {"method": "r²SCAN+rVV10", "program": "our DFT code", "energy_above_hull_meV_per_atom": 0, "magnetic_order": "none"}, "run_times": {"this_property": ["Our DFT code, r²SCAN+rVV10 single point with density of states (12 atoms, 48 k-points, 504-point k-mesh for the density of states): 23 s on 16 vCPUs (AMD EPYC)."]}}